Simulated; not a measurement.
{"material": "P2₁/m Ta₂Se₃(10-1) on Fd-3m Mg₂GeO₄(110)", "family": "metals on semiconductors and insulators", "design": {"substrate": "Mg2GeO4", "film": "Ta2Se3", "fit": 1}, "method": "One abrupt interface between two stoichiometric slabs in vacuum, at 0 K, with the film strained to the substrate. Indices are on the axes of each space group's standard setting. Each crystal was relaxed beforehand in r²SCAN+rVV10 in VASP. The learned potential PET-MAD ranked its faces and endings, and with D3 chose the arrangement, and but for magnetic metals and some other magnets set the film's thinning and inner displacements and each slab's far face, which DFT holds as they are. r²SCAN+rVV10 in our DFT code (PAW, 480 eV, dipole correction) relaxed up to 6 Å on each side of the interface, and the same atoms of each slab alone, for up to three pairs of endings. The values are those of the pair with the highest work of separation less the cost of its two cuts, which is the potential's less what the bare slabs gain in DFT. Band edges are those of the unstrained bulk crystals in HSE06, plus any spin–orbit shift from r²SCAN in VASP, lined up by the atoms' potentials in each slab's middle, and followed to the interface along any field there.", "check_against_measurements": {"summary": "The barriers were compared with published measurements on 249 pairs, whatever face was measured and with a pair's two barriers related by its measured gap, and were 0.45 eV off for electrons and 0.53 for holes (root mean square), with the largest misses on wide gaps. Their differences between two substrates under one metal beat predicting none, though for electrons only narrowly without the gaps of over 5 eV, but those between two metals on one substrate didn't: they were 0.44 eV off against 0.38, though 70% of those measured at 0.2 eV or more had the right sign. The works were compared with those of 62 pairs, mostly from liquid drops on ceramics or glass and then raised by 28% (the median by which the solid metals' calculated surface energies exceed their liquids' measured surface tensions), and were 0.76 J/m² too high on average, most of all on nitrides, SiC and diamond, and their differences were worse than predicting none (1.04 against 0.54 J/m²). The dipole is unchecked. Where two metals' barriers were calculated to differ by 0.65 eV or more, the measured difference was typically a third of that, so a ranking of metals is the calculation's, and may not hold in real contacts. The 25 electron barriers that were calculated at 0.6 eV or less, with 1.5 eV or more for holes, were 0.5 eV too low on average. About a fifth of the library was added after this comparison: most of its magnets, ordered alloys and semimetals, every crystal of over 24 atoms, and those with Pr, Nd or a noble gas. Eleven electron barriers with those metals, seven of them Cr's, were then 0.77 eV off, or 0.43 without Cr on BN, which was 2.2 eV too low. Three more were stopped unfinished.", "properties": {"electron barrier": {"bar": "missed, with an error in a change of substrate of 0.63 eV, against a bar of 0.40 and 1.31 for predicting no change", "least_change_taken_as_resolved": "0.65 eV"}, "hole barrier": {"bar": "missed, with an error in a change of substrate of 0.80 eV, against a bar of 0.40 and 1.71 for predicting no change", "least_change_taken_as_resolved": "0.8 eV"}}, "failed": {"a barrier's change between two metals on one substrate": "an error of 0.44 eV, against a bar of 0.40 and 0.38 for predicting no change", "work of separation": "an error in a change of 1.04 J/m², against a bar of 0.45 and 0.54 for predicting no change"}}, "known_limit": "Against measurements of liquid metals on crystals with a gap, this method's works of separation did worse than predicting no change. They are those of ideal, clean faces, and can be many times the measured ones, above all on diamond, SiC and nitrides. Our DFT code often warns that a k-mesh, which is shifted off Γ, lacks the crystal's symmetry. For 107 bulk crystals with that warning, the HSE06 gaps were within 0.1 eV of VASP's. Its effect on the slabs is untested.", "warnings": ["Nothing tests how far the two crystals would react in time, or whether this interface could be grown. Other faces, endings or oxygen contents can give very different values."], "caution": "Some of these results are doubtful; see the notes after them.", "substrate": {"formula": "Mg2GeO4", "space_group": "Fd-3m", "lattice_lengths_A": [8.221, 8.221, 8.221], "face": "(110)", "cells_in_the_ending": 1, "outer_planes_before_relaxing": "MgO₂, Mg₂Ge₂O₄ at 1.5 Å, Mg₂O₄ at 2.9 Å (the cut goes through a plane of Mg₂O₄, and leaves it partly filled, with MgO₂)", "on_the_relaxed_bare_face": "each element's outermost atom lies at a depth of 0.0 Å for Mg, 0.0 Å for O and 1.3 Å for Ge", "hse06_gap_eV": 5.25, "r2scan_rvv10_gap_without_spin_orbit_coupling_eV": 4.12, "spin_orbit_coupling_included": true, "bare_ionisation_energy_eV": 7.95, "bare_electron_affinity_eV": 2.7}, "film": {"formula": "Ta2Se3", "space_group": "P2_1/m", "lattice_lengths_A": [6.552, 3.415, 9.216], "face": "(10-1)", "cells_in_the_ending": 1, "outer_planes_before_relaxing": "Se₂, Se at 0.5 Å, Ta at 0.8 Å, Ta₂ at 1.8 Å", "on_the_relaxed_bare_face": "each element's outermost atom lies at a depth of 0.0 Å for Se and 1.0 Å for Ta", "note": "The lattice lengths are the unstrained crystal's, and the bare levels the strained film's.", "bare_work_function_eV": 4.62}, "fit": "3 cells of Ta₂Se₃(10-1) on 2 of Mg₂GeO₄(110), with [1-11] along [1-1-2], in 95.6 Å² and 256 atoms; the film is strained by −1.7% and −4.2% in the plane and +2.8% along its normal", "values": {"electron_barrier_eV": 1.12, "hole_barrier_eV": 4.13, "work_of_separation_J_per_m2": 0.53, "shortest_distance_across_A": 2.16, "interface_dipole_eV": 0.8}, "standard_errors": {}, "definitions": {"electron_barrier_eV": "The substrate's conduction edge less the Fermi level.", "hole_barrier_eV": "The Fermi level less the substrate's valence edge.", "work_of_separation_J_per_m2": "The energy to part the interface into two relaxed slabs, with the film still strained.", "shortest_distance_across_A": "The shortest distance between an atom of the substrate and one of the film.", "interface_dipole_eV": "How far joining raises the film's levels against the substrate's, from where a common vacuum level puts them."}, "search": ["the learned potential PET-MAD, with D3's dispersion, relaxed 32 placings of 2 pairs of endings, and has a work of separation of 0.60 J/m² for this one", "Mg₂GeO₄ ends, before relaxing and in one cell of its face, in MgO₂, Mg₂Ge₂O₄ at 1.5 Å, Mg₂O₄ at 2.9 Å (the cut goes through a plane of Mg₂O₄, and leaves it partly filled, with MgO₂)", "Ta₂Se₃ ends, before relaxing and in one cell of its face, in Se₂, Se at 0.5 Å, Ta at 0.8 Å, Ta₂ at 1.8 Å"], "other_endings": ["in the same DFT with Mg₂GeO₄ ending in another arrangement of the same planes, which ranks 0.08 J/m² behind: electron barrier 2.17 eV, hole barrier 3.08 eV, dipole −0.41 eV and work of separation 0.47 J/m², with a bare ionisation energy of 8.11 eV for Mg₂GeO₄ and Se–O nearest across (its joined cell's furthest atom, of O, moved 1.34 Å; less sure, for a rearranged joined cell and a rearranged bare slab)"], "bonding": "shortest distance across 2.16 Å (Ta–O, the film's atom first); contacts within 1.17 times their covalent radii and 0.7 Å of both atoms' shortest: Ta–O 2.1 per nm² at 2.16–2.51 Å, Se–Mg 4.2 per nm² at 2.54–3.00 Å", "structure": {"cell_A": [[5.813, 8.221, 0.0], [-5.813, 8.221, 0.0], [0.0, 0.0, 46.08]], "symbols": "O O Mg Mg Mg Ge Ge O O O O O O Mg Mg O O Mg Mg Ge Ge O O O O O O Mg Mg O O Mg Mg Ge Ge O O O O O O Mg Mg O O Mg Mg Ge Ge O O O O O O Mg Mg O O Mg Mg Ge Ge O O O O O O Mg Mg O O Mg Mg Ge Ge O O O O O O Mg Mg O O Mg Mg Ge Ge O O O O Mg O O O O Mg Mg Mg Ge Ge O O O O O O Mg Mg O O Mg Mg Ge Ge O O O O O O Mg Mg O O Mg Mg Ge Ge O O O O O O Mg Mg O O Mg Mg Ge Ge O O O O O O Mg Mg O O Mg Mg Ge Ge O O O O O O Mg Mg O O Mg Mg Ge Ge O O O O O O Mg Mg O O Mg Mg Ge Ge O O O O Mg O O Se Se Se Ta Ta Ta Ta Se Se Se Se Se Se Ta Ta Ta Ta Se Se Se Se Se Se Ta Ta Ta Ta Se Se Se Se Se Se Ta Ta Ta Ta Se Se Se Se Se Se Ta Ta Ta Ta Se Se Se Se Se Se Ta Ta Ta Ta Se Se Se", "substrate_atoms": 196, "positions_from_the_learned_potential_A": [[-0.29, 0.49, 6.93], [-3.32, 9.43, 7.27], [3.73, 8.12, 7.01], [1.44, 5.15, 9.0], [-1.48, 13.32, 8.94], [0.14, 8.1, 8.47], [-3.01, 10.43, 8.61], [-1.58, 11.45, 8.6], [4.39, 6.99, 8.52], [1.43, 3.31, 8.66], [1.52, 7.0, 8.53], [2.91, 5.2, 10.23], [-0.04, 5.12, 10.2], [-0.06, 2.96, 9.89], [2.93, 7.28, 9.98], [-2.9, 9.3, 10.06], [0.04, 0.93, 9.94], [-1.45, 9.25, 11.5], [-4.35, 9.25, 11.5], [-2.91, 12.28, 11.59], [-0.01, 14.44, 11.6], [1.46, 7.21, 11.53], [1.44, 3.07, 11.53], [4.35, 7.22, 11.53], [-1.44, 11.28, 11.53], [-0.0, 1.03, 12.99], [-2.91, 9.25, 12.99], [2.91, 7.19, 12.99], [-0.0, 11.3, 12.99], [-0.0, 13.36, 13.0], [2.91, 5.14, 13.0], [1.45, 5.14, 14.45], [-1.45, 13.36, 14.45], [0.0, 0.0, 14.45], [-2.91, 10.28, 14.45], [-1.45, 11.31, 14.45], [4.36, 7.19, 14.45], [1.45, 3.08, 14.45], [1.46, 7.19, 14.45], [2.91, 5.14, 15.9], [-0.0, 13.36, 15.9], [-0.0, 11.3, 15.9], [2.91, 7.19, 15.9], [-2.91, 9.25, 15.9], [-0.0, 9.25, 15.9], [-1.45, 9.25, 17.35], [-4.36, 9.25, 17.35], [2.91, 4.11, 17.35], [0.0, 6.17, 17.35], [1.46, 7.2, 17.35], [1.45, 3.08, 17.35], [4.36, 7.2, 17.35], [-1.45, 11.3, 17.35], [-0.0, 9.25, 18.8], [-2.91, 9.25, 18.8], [2.91, 7.19, 18.81], [0.0, 3.08, 18.81], [0.0, 5.14, 18.81], [2.91, 5.14, 18.81], [1.45, 5.14, 20.26], [-1.45, 13.36, 20.26], [0.0, 0.0, 20.26], [-2.91, 10.28, 20.26], [-1.45, 11.31, 20.26], [4.36, 7.19, 20.26], [1.45, 3.08, 20.26], [1.46, 7.19, 20.26], [2.91, 5.14, 21.71], [0.0, 5.14, 21.71], [0.0, 3.08, 21.71], [2.91, 7.19, 21.71], [-2.91, 9.25, 21.72], [0.0, 1.03, 21.72], [-1.44, 9.25, 23.23], [-4.34, 9.27, 23.17], [-2.89, 12.27, 23.1], [-0.01, 6.18, 23.13], [1.44, 7.19, 23.19], [1.46, 3.07, 23.19], [4.35, 7.21, 23.17], [-1.42, 11.28, 23.2], [0.03, 0.94, 24.58], [-2.89, 9.29, 24.77], [2.9, 7.24, 24.69], [-0.1, 2.92, 24.82], [-0.05, 5.04, 24.5], [2.94, 5.16, 24.49], [1.44, 5.03, 25.68], [-1.48, 13.38, 25.84], [0.02, 16.41, 26.07], [-2.9, 10.48, 26.16], [-1.51, 11.51, 26.08], [4.39, 7.05, 26.15], [1.43, 3.19, 26.1], [1.51, 6.85, 26.13], [3.57, 8.16, 27.65], [-2.77, 9.71, 27.73], [-0.56, 0.96, 27.32], [-0.29, 8.71, 6.93], [2.5, 9.43, 7.27], [-2.08, 8.12, 7.01], [1.44, 13.37, 9.0], [-1.48, 5.1, 8.94], [-5.68, 8.1, 8.47], [2.8, 10.43, 8.61], [-1.58, 3.23, 8.6], [-1.42, 6.99, 8.52], [1.43, 11.53, 8.66], [-4.3, 7.0, 8.53], [-2.9, 5.2, 10.23], [-0.04, 13.35, 10.2], [-0.06, 11.18, 9.89], [-2.88, 7.28, 9.98], [2.91, 9.3, 10.06], [0.04, 9.15, 9.94], [4.36, 9.25, 11.5], [1.46, 9.25, 11.5], [2.9, 12.28, 11.59], [-0.01, 6.21, 11.6], [-4.36, 7.21, 11.53], [1.44, 11.29, 11.53], [-1.46, 7.22, 11.53], [-1.44, 3.06, 11.53], [-0.0, 9.25, 12.99], [2.91, 9.25, 12.99], [-2.91, 7.19, 12.99], [-0.0, 3.08, 12.99], [-0.0, 5.14, 13.0], [-2.91, 5.14, 13.0], [1.45, 13.36, 14.45], [-1.45, 5.14, 14.45], [0.0, 8.22, 14.45], [2.91, 10.28, 14.45], [-1.45, 3.08, 14.45], [-1.46, 7.19, 14.45], [1.45, 11.31, 14.45], [-4.36, 7.19, 14.45], [-2.91, 5.14, 15.9], [-0.0, 5.14, 15.9], [-0.0, 3.08, 15.9], [-2.91, 7.19, 15.9], [2.91, 9.25, 15.9], [-0.0, 1.03, 15.9], [4.36, 9.25, 17.35], [1.45, 9.25, 17.35], [2.91, 12.33, 17.35], [-0.0, 14.39, 17.35], [-4.36, 7.2, 17.35], [1.45, 11.3, 17.35], [-1.46, 7.2, 17.35], [-1.45, 3.08, 17.35], [-0.0, 1.03, 18.8], [2.91, 9.25, 18.8], [-2.91, 7.19, 18.81], [-0.0, 11.3, 18.81], [-0.0, 13.36, 18.81], [-2.91, 5.14, 18.81], [1.45, 13.36, 20.26], [-1.45, 5.14, 20.26], [0.0, 8.22, 20.26], [2.91, 10.28, 20.26], [-1.45, 3.08, 20.26], [-1.46, 7.19, 20.26], [1.45, 11.31, 20.26], [-4.36, 7.19, 20.26], [-2.91, 5.14, 21.71], [-0.0, 13.36, 21.71], [-0.0, 11.3, 21.71], [-2.91, 7.19, 21.71], [2.91, 9.25, 21.72], [-0.0, 9.25, 21.72], [4.36, 9.25, 23.14], [1.45, 9.24, 23.18], [2.89, 12.3, 23.13], [0.0, 14.44, 23.11], [-4.34, 7.22, 23.19], [1.42, 11.29, 23.2], [-1.45, 7.23, 23.15], [-1.46, 3.07, 23.18], [0.06, 9.19, 24.9], [2.92, 9.28, 24.56], [-2.85, 7.25, 24.64], [-0.03, 11.26, 24.78], [-0.0, 13.43, 24.58], [-2.95, 5.2, 24.52], [1.44, 13.47, 25.87], [-1.49, 5.09, 25.78], [0.3, 8.1, 26.36], [2.67, 10.41, 25.96], [-1.69, 3.19, 26.07], [-1.41, 7.01, 26.0], [1.4, 11.59, 26.08], [-4.28, 7.21, 26.27], [-2.43, 7.83, 27.43], [2.01, 9.17, 27.04], [-0.45, 7.98, 27.99], [0.71, 12.59, 39.11], [-0.82, 9.45, 39.15], [-4.11, 9.19, 38.74], [-4.62, 6.77, 38.19], [0.67, 10.51, 37.39], [-2.27, 10.49, 37.28], [-4.7, 8.77, 36.16], [0.54, 14.53, 35.79], [-0.75, 11.56, 35.58], [-2.18, 8.5, 35.43], [-4.81, 8.66, 33.1], [1.46, 11.13, 33.0], [-1.77, 10.84, 32.52], [-2.31, 8.41, 32.28], [1.13, 14.7, 31.38], [0.05, 12.15, 31.13], [-2.43, 10.3, 30.03], [-3.03, 7.84, 29.92], [-0.35, 15.9, 29.65], [0.13, 10.24, 29.41], [2.64, 9.85, 39.11], [1.11, 6.71, 39.15], [-2.17, 6.45, 38.74], [-2.68, 4.03, 38.19], [2.61, 7.77, 37.39], [-0.33, 7.75, 37.28], [-2.76, 6.03, 36.16], [2.48, 11.79, 35.79], [1.19, 8.82, 35.58], [-0.24, 5.76, 35.43], [-2.83, 5.97, 33.17], [3.37, 8.33, 32.93], [0.18, 8.13, 32.61], [-0.37, 5.68, 32.29], [-2.83, 4.04, 31.29], [1.91, 9.53, 31.17], [-0.46, 7.81, 30.1], [-0.96, 5.27, 29.75], [1.55, 13.19, 29.34], [2.06, 7.31, 29.6], [4.58, 7.11, 39.11], [-2.76, 12.19, 39.15], [-0.24, 3.71, 38.74], [-0.75, 1.29, 38.19], [-1.27, 13.25, 37.39], [1.61, 5.01, 37.28], [-0.82, 3.29, 36.16], [4.42, 9.05, 35.79], [3.13, 6.08, 35.58], [1.7, 3.02, 35.43], [-0.92, 3.24, 33.14], [-0.46, 13.74, 33.08], [2.1, 5.32, 32.74], [1.55, 2.88, 32.28], [4.88, 9.49, 31.34], [3.98, 6.49, 31.27], [1.49, 4.87, 30.32], [0.88, 2.48, 29.77], [3.5, 10.51, 29.47], [-1.92, 12.83, 29.33]], "relaxed_positions_A": [[-0.29, 0.49, 6.93], [-3.32, 9.43, 7.27], [3.73, 8.12, 7.01], [1.44, 5.15, 9.0], [-1.48, 13.32, 8.94], [0.14, 8.1, 8.47], [-3.01, 10.43, 8.61], [-1.58, 11.45, 8.6], [4.39, 6.99, 8.52], [1.43, 3.31, 8.66], [1.52, 7.0, 8.53], [2.91, 5.2, 10.23], [-0.04, 5.12, 10.2], [-0.06, 2.96, 9.89], [2.93, 7.28, 9.98], [-2.9, 9.3, 10.06], [0.04, 0.93, 9.94], [-1.45, 9.25, 11.5], [-4.35, 9.25, 11.5], [-2.91, 12.28, 11.59], [-0.01, 14.44, 11.6], [1.46, 7.21, 11.53], [1.44, 3.07, 11.53], [4.35, 7.22, 11.53], [-1.44, 11.28, 11.53], [0.0, 1.03, 12.99], [-2.91, 9.25, 12.99], [2.91, 7.19, 12.99], [0.0, 11.3, 12.99], [0.0, 13.36, 13.0], [2.91, 5.14, 13.0], [1.45, 5.14, 14.45], [-1.45, 13.36, 14.45], [0.0, 0.0, 14.45], [-2.91, 10.28, 14.45], [-1.45, 11.31, 14.45], [4.36, 7.19, 14.45], [1.45, 3.08, 14.45], [1.46, 7.19, 14.45], [2.91, 5.14, 15.9], [0.0, 13.36, 15.9], [0.0, 11.3, 15.9], [2.91, 7.19, 15.9], [-2.91, 9.25, 15.9], [0.0, 9.25, 15.9], [-1.45, 9.25, 17.35], [-4.36, 9.25, 17.35], [2.91, 4.11, 17.35], [0.0, 6.17, 17.35], [1.46, 7.2, 17.35], [1.45, 3.08, 17.35], [4.36, 7.2, 17.35], [-1.45, 11.3, 17.35], [0.0, 9.25, 18.8], [-2.91, 9.25, 18.8], [2.91, 7.19, 18.81], [0.0, 3.08, 18.81], [0.0, 5.14, 18.81], [2.91, 5.14, 18.81], [1.45, 5.14, 20.26], [-1.45, 13.36, 20.26], [0.0, 0.0, 20.26], [-2.91, 10.28, 20.26], [-1.45, 11.31, 20.26], [4.36, 7.19, 20.26], [1.45, 3.08, 20.26], [1.46, 7.19, 20.26], [2.91, 5.14, 21.71], [0.0, 5.14, 21.71], [0.0, 3.08, 21.71], [2.91, 7.19, 21.71], [-2.91, 9.25, 21.72], [0.0, 1.03, 21.72], [-1.43, 9.25, 23.26], [-4.34, 9.27, 23.18], [-2.9, 12.27, 23.11], [-0.01, 6.18, 23.14], [1.44, 7.2, 23.19], [1.45, 3.07, 23.18], [4.35, 7.21, 23.16], [-1.43, 11.28, 23.19], [0.03, 0.95, 24.57], [-2.89, 9.3, 24.75], [2.9, 7.23, 24.68], [-0.1, 2.92, 24.83], [-0.04, 5.05, 24.51], [2.92, 5.16, 24.5], [1.44, 5.03, 25.73], [-1.48, 13.37, 25.84], [0.0, 16.42, 26.08], [-2.91, 10.47, 26.16], [-1.51, 11.51, 26.07], [4.38, 7.04, 26.13], [1.42, 3.19, 26.12], [1.53, 6.86, 26.15], [3.53, 8.14, 27.63], [-2.77, 9.69, 27.71], [-0.64, 0.99, 27.28], [-0.29, 8.71, 6.93], [2.5, 9.43, 7.27], [-2.08, 8.12, 7.01], [1.44, 13.37, 9.0], [-1.48, 5.1, 8.94], [-5.68, 8.1, 8.47], [2.8, 10.43, 8.61], [-1.58, 3.23, 8.6], [-1.42, 6.99, 8.52], [1.43, 11.53, 8.66], [-4.3, 7.0, 8.53], [-2.9, 5.2, 10.23], [-0.04, 13.35, 10.2], [-0.06, 11.18, 9.89], [-2.88, 7.28, 9.98], [2.91, 9.3, 10.06], [0.04, 9.15, 9.94], [4.36, 9.25, 11.5], [1.46, 9.25, 11.5], [2.9, 12.28, 11.59], [-0.01, 6.21, 11.6], [-4.36, 7.21, 11.53], [1.44, 11.29, 11.53], [-1.46, 7.22, 11.53], [-1.44, 3.06, 11.53], [0.0, 9.25, 12.99], [2.91, 9.25, 12.99], [-2.91, 7.19, 12.99], [0.0, 3.08, 12.99], [0.0, 5.14, 13.0], [-2.91, 5.14, 13.0], [1.45, 13.36, 14.45], [-1.45, 5.14, 14.45], [0.0, 8.22, 14.45], [2.91, 10.28, 14.45], [-1.45, 3.08, 14.45], [-1.46, 7.19, 14.45], [1.45, 11.31, 14.45], [-4.36, 7.19, 14.45], [-2.91, 5.14, 15.9], [0.0, 5.14, 15.9], [0.0, 3.08, 15.9], [-2.91, 7.19, 15.9], [2.91, 9.25, 15.9], [0.0, 1.03, 15.9], [4.36, 9.25, 17.35], [1.45, 9.25, 17.35], [2.91, 12.33, 17.35], [0.0, 14.39, 17.35], [-4.36, 7.2, 17.35], [1.45, 11.3, 17.35], [-1.46, 7.2, 17.35], [-1.45, 3.08, 17.35], [0.0, 1.03, 18.8], [2.91, 9.25, 18.8], [-2.91, 7.19, 18.81], [0.0, 11.3, 18.81], [0.0, 13.36, 18.81], [-2.91, 5.14, 18.81], [1.45, 13.36, 20.26], [-1.45, 5.14, 20.26], [0.0, 8.22, 20.26], [2.91, 10.28, 20.26], [-1.45, 3.08, 20.26], [-1.46, 7.19, 20.26], [1.45, 11.31, 20.26], [-4.36, 7.19, 20.26], [-2.91, 5.14, 21.71], [0.0, 13.36, 21.71], [0.0, 11.3, 21.71], [-2.91, 7.19, 21.71], [2.91, 9.25, 21.72], [0.0, 9.25, 21.72], [4.36, 9.25, 23.15], [1.45, 9.24, 23.2], [2.89, 12.3, 23.13], [0.0, 14.44, 23.12], [-4.34, 7.22, 23.18], [1.42, 11.29, 23.2], [-1.45, 7.22, 23.16], [-1.47, 3.08, 23.17], [0.07, 9.18, 24.9], [2.92, 9.27, 24.58], [-2.86, 7.26, 24.66], [-0.03, 11.26, 24.78], [-0.0, 13.42, 24.57], [-2.95, 5.21, 24.52], [1.43, 13.48, 25.88], [-1.49, 5.1, 25.79], [0.34, 8.13, 26.39], [2.68, 10.42, 25.98], [-1.69, 3.2, 26.07], [-1.41, 7.01, 26.02], [1.4, 11.59, 26.07], [-4.3, 7.22, 26.26], [-2.38, 7.83, 27.47], [1.98, 9.19, 27.05], [-0.41, 8.0, 28.01], [0.71, 12.58, 39.2], [-0.82, 9.44, 39.24], [-4.11, 9.17, 38.84], [-4.62, 6.76, 38.28], [0.68, 10.5, 37.49], [-2.26, 10.47, 37.38], [-4.69, 8.75, 36.26], [0.55, 14.52, 35.89], [-0.74, 11.55, 35.67], [-2.17, 8.48, 35.53], [-4.81, 8.64, 33.17], [1.46, 11.1, 33.06], [-1.8, 10.81, 32.65], [-2.3, 8.38, 32.31], [1.05, 14.77, 31.42], [0.03, 12.13, 31.19], [-2.42, 10.28, 30.13], [-3.02, 7.85, 29.93], [-0.38, 15.79, 29.56], [0.11, 10.2, 29.46], [2.65, 9.84, 39.2], [1.12, 6.7, 39.24], [-2.17, 6.43, 38.84], [-2.68, 4.02, 38.28], [2.61, 7.76, 37.49], [-0.32, 7.73, 37.38], [-2.76, 6.01, 36.26], [2.49, 11.78, 35.89], [1.19, 8.81, 35.67], [-0.24, 5.74, 35.53], [-2.85, 5.94, 33.2], [3.37, 8.29, 33.0], [0.15, 8.07, 32.71], [-0.39, 5.64, 32.28], [-2.88, 4.01, 31.33], [1.91, 9.46, 31.22], [-0.45, 7.74, 30.15], [-0.97, 5.22, 29.73], [1.52, 13.16, 29.4], [2.06, 7.28, 29.62], [4.58, 7.09, 39.2], [-2.76, 12.18, 39.24], [-0.23, 3.69, 38.84], [-0.74, 1.28, 38.28], [-1.26, 13.24, 37.49], [1.61, 4.99, 37.38], [-0.82, 3.27, 36.26], [4.42, 9.04, 35.89], [3.13, 6.07, 35.67], [1.7, 3.0, 35.53], [-0.94, 3.19, 33.14], [-0.47, 13.73, 33.15], [2.06, 5.29, 32.77], [1.53, 2.86, 32.28], [4.96, 9.31, 31.35], [3.98, 6.47, 31.3], [1.47, 4.81, 30.32], [0.89, 2.4, 29.78], [3.51, 10.45, 29.55], [-1.92, 12.79, 29.37]], "largest_force_eV_per_A": 0.025}, "notes_on_the_results": {"warnings": ["Mg₂GeO₄'s bare levels, and so the dipole, are those of its partly filled plane, and may be far from a real surface's. So may the line-up, where the crystals hardly bond.", "The joined cell has rearranged, moving an atom of O in Mg₂GeO₄ by 1.4 Å, and another search could end elsewhere.", "Alone, the slab of Mg₂GeO₄ has rearranged, moving an atom of O by 1.5 Å. Its bare levels are that slab's, and the work is measured against it."]}, "run_times": ["structure search with the learned potential PET-MAD and D3 (256 atoms): 818 s on 16 vCPUs (AMD EPYC).", "r²SCAN+rVV10 potentials and edges of a bulk crystal in our DFT code (14 atoms): 4 s on 16 vCPUs (AMD EPYC).", "HSE06 band edges of a bulk crystal in our DFT code (14 atoms): 12 s on 16 vCPUs (AMD EPYC).", "r²SCAN+rVV10 relaxation of a slab in our DFT code, 5 runs (60 to 256 atoms): 177 to 1,373 s each on 16 vCPUs (Intel Xeon).", "r²SCAN+rVV10 single point of a slab in our DFT code, 2 runs (256 atoms): 328 to 501 s each on 60 vCPUs (AMD EPYC, Intel Xeon).", "r²SCAN+rVV10 single point of a slab in our DFT code, 3 runs (60 to 196 atoms): 153 to 514 s each on 16 vCPUs (Intel Xeon)."]}